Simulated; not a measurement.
{"formula": "Ti6IrAs2", "space_group": "P-62m", "property": "Bader charges", "method": {"name": "r²SCAN, with Bader's analysis of the density", "program": "our DFT code", "known_error": "In our tests on over 100 crystals, our DFT code's and VASP's mean charges of an element differed by 0.01 e in the median, and by about 0.3 e at most, in perchlorates, where our DFT code's match a calculation with all the electrons."}, "notes": ["Sites are numbered by element in the order of the structure's list, and are given only where an element's atoms differ by 0.05 e or more.", "A Bader charge is not an oxidation state: in a salt it's usually smaller, and in an alloy it also counts how the atoms share the space.", "Our own script averages the atoms' charges, and gives any maximum of the density on a bond between two like atoms of a non-metal or metalloid to those atoms.", "Electrons between the atoms, as in an electride, count as an atom's unless the density has a maximum there.", "The values leave out spin–orbit coupling."], "caution": "The crystal's structure or ground state is in some doubt; see the notes after the results.", "structure": {"cell": {"a": 7.052, "c": 3.386}, "sites": [["Ti", "3f", 0.4127, 0, 0], ["Ti", "3g", 0.7385, 0, 0.5], ["Ir", "1a", 0, 0, 0], ["As", "2d", "1/3", "2/3", 0.5]], "relaxed_in": "r²SCAN", "starting_structure": "a guess, made by putting other elements into a structure that a learned potential had relaxed, and scaling its cell"}, "values": {"mean_charges_e": {"Ti": 1.11, "Ir": -2.8, "As": -1.94}, "charges_of_unlike_sites_e": {"Ti1": 1.08, "Ti2": 1.15}, "mean_basin_volumes_Å3": {"Ti": 11.8, "Ir": 27.1, "As": 24.0}}, "ground_state": {"method": "r²SCAN", "program": "our DFT code", "energy_above_hull_meV_per_atom": 49, "magnetic_order": "antiferromagnetic"}, "notes_on_the_results": {"notes": ["The remaining notes are on the crystal's structure and ground state.", "DFT often gives a metal weak moments that the real one lacks, so this one's may not be real.", "In its magnetic order, a distortion strains the crystal by up to 0.2%, which is averaged out in the structure that is given."]}, "run_times": {"this_property": ["Our DFT code, r²SCAN single point with Bader charges (18 atoms, 512 k-points, spin-polarised): 3.0 min on 16 vCPUs (AMD EPYC)."]}}